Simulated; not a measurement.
{"series": "Adsorption of the compounds MF3 on Ru(0001), with a full layer of H in fcc hollows", "what_changes": "the central atom M", "about": "These values are gathered from the members' own records, and the series may have further members that aren't given here. A pair of members is compared in the methods that have both. The methods disagree on it if two put it in opposite orders, each by more than any stated margin, and it's otherwise too close to tell if one is within that margin. Signs are counted likewise. A percentage is null where the mean size is within the margin. Agreement between methods doesn't show that they're right.", "quantities": [{"quantity": "adsorption energy, in eV", "methods_and_checks": ["Plane-wave PAW DFT, with one adsorbate in a periodic slab's cell. A learned potential proposed the poses, r²SCAN+rVV10 relaxed the best, and the other functionals took its lowest structure, which they relaxed again on metals and left as it was elsewhere, so another form may be lower in them. Each value is for the lowest structure found in which the adsorbate stays whole, counted from the clean slab and the free adsorbate, and is negative for binding. A member that reacted in every start, or in effect in its lowest structure, is missing. Reactions weren't searched for and no barrier was calculated, so a member with no remark on a lower product may be only metastable too. Members can also differ in their cell, as each one's coverage shows, and unlike surfaces in their slab's thickness and in how fully they're ended."], "members": [{"member": "BF3", "note": "1.0 per nm²; no bond to the surface; its class is unchecked against measurements", "r²SCAN+rVV10": -0.26, "rev-vdW-DF2": -0.18, "vdW-DF2": -0.2}, {"member": "NF3", "note": "1.0 per nm²; no bond to the surface; its class is unchecked against measurements", "r²SCAN+rVV10": -0.21, "rev-vdW-DF2": -0.15, "vdW-DF2": -0.17}, {"member": "ClF3", "note": "1.0 per nm²; Cl partly bonded to the surface's Ru at 3.09 Å; the search also met a lower product of a reaction, at -2.97 eV in r²SCAN+rVV10; its class is unchecked against measurements", "r²SCAN+rVV10": -0.5, "rev-vdW-DF2": -0.51}], "agreement": {"margin": 0.05, "all methods": {"on_each_member's_sign": {"agree": 3, "disagree": 0}, "on_each_pair's_order": {"agree": 2, "disagree": 0, "too_close_to_tell": 1}}, "rev-vdW-DF2 against r²SCAN+rVV10": {"on_each_member's_sign": {"agree": 3, "disagree": 0}, "on_each_pair's_order": {"agree": 2, "disagree": 0, "too_close_to_tell": 1}, "mean_difference": 0.0433, "mean_absolute_difference_as_percent_of_the_mean_size": 15.5, "mean_absolute_difference_in_changes_between_members_as_percent_of_their_mean_size": 31.0}, "vdW-DF2 against r²SCAN+rVV10": {"on_each_member's_sign": {"agree": 2, "disagree": 0}, "on_each_pair's_order": {"agree": 0, "disagree": 0, "too_close_to_tell": 1}, "mean_difference": 0.05, "mean_absolute_difference_as_percent_of_the_mean_size": 21.3, "mean_absolute_difference_in_changes_between_members_as_percent_of_their_mean_size": 40.0}}}]}